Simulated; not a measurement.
{"material": "P3₂21 SiO₂(01-11) on P-4m2 InGaAs₂(100) [zincblende (110)]", "family": "junctions of semiconductors and insulators", "design": {"substrate": "InGaAs2", "film": "SiO2", "fit": 1}, "method": "One abrupt interface between two stoichiometric slabs in vacuum, at 0 K, with the film strained to the substrate. Indices are on the axes of each space group's standard setting. Each crystal was relaxed beforehand in r²SCAN+rVV10 in VASP. The learned potential PET-MAD ranked its faces and endings, and with D3 chose the arrangement, and but for magnetic metals and some other magnets set the film's thinning and inner displacements and each slab's far face, which DFT holds as they are. r²SCAN+rVV10 in our DFT code (PAW, 480 eV, dipole correction) relaxed up to 6 Å on each side of the interface, and the same atoms of each slab alone, for up to three pairs of endings. The values are those of the pair with the highest work of separation less the cost of its two cuts, which is the potential's less what the bare slabs gain in DFT. That pair's bare film is then compared, by its shape, with a table, made once beforehand, of the substrates that this library's calculations relaxed for the same cut of its face. Here the most like of them lies clearly above the lowest in a cell that tiles this one, of those with no more paired anions. So the film is also started from that lowest slab, strained to fit, and relaxed and run in the same way as the search's. It ends 1.14 J/m² lower, so the work of separation, the film's bare levels and the dipole are that film's. The field that carries the film's band edges to the interface in the joined cell is still fitted with the search's own film. Band edges are those of the unstrained bulk crystals in HSE06, plus any spin–orbit shift, lined up by the atoms' potentials in each slab's middle, and followed to the interface along any field there. The spin–orbit shifts of InGaAs₂ are from r²SCAN in VASP.", "check_against_measurements": {"summary": "The valence offsets were compared with published measurements on 103 pairs, whatever face was measured, and the conduction offsets on 40, many of them derived from measured gaps. They were 0.91 and 0.93 eV off (root mean square). Half of the valence offsets were within 0.38 eV, but 19 missed by over 1 eV, and the worst by 3.9 eV. Sorted afterwards, those with a face that is said to be made neutral by a partly filled plane, or with a warning of a field, did no better than predicting no change, and those with a gap of over 6 eV were about 1.2 eV off. The work and the dipole are unchecked. About a fifth of the library was added after this comparison: most of its magnets, ordered alloys and semimetals, every crystal of over 24 atoms, and those with Pr, Nd or a noble gas.", "properties": {"valence offset": {"bar": "missed, with a mean error in a change of 0.92 eV, against a bar of 0.35 and 1.76 for predicting no change", "least_change_taken_as_resolved": "0.95 eV"}, "conduction offset": {"bar": "missed, with a mean error in a change of 0.70 eV, against a bar of 0.35 and 1.42 for predicting no change", "least_change_taken_as_resolved": "0.95 eV"}}}, "warnings": ["Under this face, InGaAs₂'s ordered cell has planes with unlike shares of In and Ga, where a random alloy's are alike. So its bare levels and the values belong to this ordering and ending, and needn't be the alloy's.", "InGaAs₂ is a small ordered cell, which stands for a crystal whose mixed atoms are usually disordered. Its gap and band edges may differ from a random one's by a few tenths of an eV.", "Nothing tests how far the two crystals would react in time, or whether this interface could be grown. Other faces, endings or oxygen contents can give very different values."], "caution": "Some of these results are doubtful; see the notes after them.", "substrate": {"formula": "InGaAs2", "space_group": "P-4m2", "lattice_lengths_A": [4.129, 4.129, 5.929], "face": "(100)", "cells_in_the_ending": 1, "outer_planes_before_relaxing": "GaAs, InAs at 2.1 Å", "on_the_relaxed_bare_face": "each element's outermost atom lies at a depth of 0.0 Å for As, 0.8 Å for Ga and 2.2 Å for In", "hse06_gap_eV": 0.56, "r2scan_rvv10_gap_without_spin_orbit_coupling_eV": 0.33, "spin_orbit_coupling_included": true, "bare_ionisation_energy_eV": 5.18, "bare_electron_affinity_eV": 4.62}, "film": {"formula": "SiO2", "space_group": "P3_221", "lattice_lengths_A": [4.874, 4.874, 5.383], "face": "(01-11)", "cells_in_the_ending": 1, "outer_planes_before_relaxing": "O, SiO at 0.9 Å, SiO₂ at 1.3 Å, SiO at 1.7 Å", "on_the_relaxed_bare_face": "each element's outermost atom lies at a depth of 0.0 Å for O and 1.0 Å for Si", "note": "The lattice lengths are the unstrained crystal's, and the bare levels the strained film's.", "hse06_gap_eV": 7.86, "r2scan_rvv10_gap_without_spin_orbit_coupling_eV": 6.59, "spin_orbit_coupling_included": false, "bare_ionisation_energy_eV": 9.26, "bare_electron_affinity_eV": 1.4}, "fit": "3 cells of SiO₂(01-11) on 4 of InGaAs₂(100), with [11-2-3] along [011], in 97.9 Å² and 258 atoms; the film is strained by −0.3% and −1.8% in the plane and +0.4% along its normal", "values": {"valence_offset_eV": -3.77, "conduction_offset_eV": 3.54, "work_of_separation_J_per_m2": 0.5, "shortest_distance_across_A": 1.83, "interface_dipole_eV": 0.31, "alignment": "straddling (type I), with the lower conduction edge in InGaAs₂ and the higher valence edge in InGaAs₂"}, "standard_errors": {}, "definitions": {"valence_offset_eV": "The film's valence edge less the substrate's.", "conduction_offset_eV": "The film's conduction edge less the substrate's.", "work_of_separation_J_per_m2": "The energy to part the interface into two relaxed slabs, with the film still strained.", "shortest_distance_across_A": "The shortest distance between an atom of the substrate and one of the film.", "interface_dipole_eV": "How far joining raises the film's levels against the substrate's, from where a common vacuum level puts them."}, "search": ["the learned potential PET-MAD, with D3's dispersion, relaxed 32 placings of 2 pairs of endings, and has a work of separation of 1.53 J/m² for this one, against its own bare slabs", "InGaAs₂ ends, before relaxing and in one cell of its face, in GaAs, InAs at 2.1 Å", "SiO₂ ends, before relaxing and in one cell of its face, in O, SiO at 0.9 Å, SiO₂ at 1.3 Å, SiO at 1.7 Å", "InGaAs₂'s indices are on its ordered cell's axes, and its (100) is the (110) face of its parent zincblende", "SiO₂ is chiral, and the search may have laid it in either hand"], "other_endings": ["with InGaAs₂ ending in InAs, GaAs at 2.1 Å, the search's own cells rank 0.08 J/m² behind in the same DFT, and that pair was taken no further"], "bonding": "shortest distance across 1.83 Å (O–Ga, the film's atom first); contacts within 1.17 times their covalent radii and 0.7 Å of both atoms' shortest: O–Ga 2.0 per nm² at 1.83–1.86 Å, O–As 1.0 per nm² at 1.84 Å, Si–As 2.0 per nm² at 2.39–2.40 Å, Si–Ga 1.0 per nm² at 2.46 Å", "structure": {"cell_A": [[4.129, 5.929, 0.0], [-12.386, 5.929, 0.0], [0.0, 0.0, 57.6]], "symbols": "In As Ga As In As Ga As In As Ga As In As Ga As In As Ga As In As Ga As In As Ga As In As Ga As In As Ga As In As Ga As In As Ga As In As Ga As In As Ga As In As Ga As In As Ga As In As Ga As In As Ga As In As Ga As In As Ga As In As Ga As In As Ga As In As Ga As In As Ga As In As Ga As O Si O O Si O O Si O O Si O O Si O O Si O O Si O O Si O O Si O O Si O O Si O O Si O O Si O O Si O O Si O O Si O O Si O O Si O O Si O O Si O O Si O O Si O O Si O O Si O O Si O O Si O O Si O O Si O O Si O O Si O O Si O O Si O O Si O O Si O O Si O O Si O O Si O O Si O O Si O O Si O O Si O O Si O O Si O O Si O O Si O O Si O O Si O O Si O O Si O O Si O O Si O O Si O O Si O O Si O", "substrate_atoms": 96, "positions_from_the_learned_potential_A": [[-8.26, 5.51, 7.64], [-6.2, 10.03, 7.0], [-6.19, 8.91, 9.2], [-8.26, 7.53, 9.25], [-8.26, 5.92, 11.34], [-6.19, 10.24, 11.32], [-6.19, 8.89, 13.39], [-8.26, 7.53, 13.39], [-8.26, 5.93, 15.45], [-6.19, 10.26, 15.45], [-6.19, 8.89, 17.52], [-8.26, 7.53, 17.52], [-8.26, 5.93, 19.58], [-6.19, 10.26, 19.58], [-6.19, 8.89, 21.65], [-8.26, 7.53, 21.65], [-8.26, 5.93, 23.71], [-6.19, 10.26, 23.71], [-6.22, 8.84, 25.68], [-8.28, 7.51, 25.73], [-8.19, 5.81, 27.71], [-6.3, 10.41, 27.56], [-6.46, 8.64, 29.12], [-8.08, 7.09, 29.89], [-4.13, 5.51, 7.64], [-6.2, 4.1, 7.0], [-6.19, 2.98, 9.2], [-4.13, 7.53, 9.25], [-4.13, 5.92, 11.34], [-6.19, 4.31, 11.32], [-6.19, 2.96, 13.39], [-4.13, 7.53, 13.39], [-4.13, 5.93, 15.45], [-6.19, 4.33, 15.45], [-6.19, 2.96, 17.52], [-4.13, 7.53, 17.52], [-4.13, 5.93, 19.58], [-6.19, 4.33, 19.58], [-6.19, 2.96, 21.65], [-4.13, 7.53, 21.65], [-4.13, 5.93, 23.71], [-6.19, 4.33, 23.71], [-2.03, 8.83, 25.75], [-4.13, 7.5, 25.85], [-4.16, 5.97, 28.03], [-6.13, 4.25, 27.79], [-6.23, 3.11, 29.99], [-4.33, 7.86, 30.0], [-8.26, 11.44, 7.64], [2.06, 4.1, 7.0], [2.07, 2.98, 9.2], [0.0, 1.6, 9.25], [-8.26, 11.85, 11.34], [2.06, 4.31, 11.32], [2.06, 2.96, 13.39], [-0.0, 1.6, 13.39], [0.0, 0.0, 15.45], [2.06, 4.33, 15.45], [2.06, 2.96, 17.52], [-0.0, 1.6, 17.52], [0.0, 0.0, 19.58], [2.06, 4.33, 19.58], [2.06, 2.96, 21.65], [-0.0, 1.6, 21.65], [0.0, 0.0, 23.71], [2.06, 4.33, 23.71], [2.05, 2.98, 25.79], [-0.03, 1.62, 25.82], [-0.12, 0.09, 27.97], [2.09, 4.26, 27.89], [-9.98, 8.58, 29.77], [0.05, 1.64, 30.11], [-0.01, 5.51, 7.64], [-2.07, 4.1, 7.0], [-2.06, 2.98, 9.2], [0.0, 7.53, 9.25], [0.0, 5.92, 11.34], [-2.06, 4.31, 11.32], [-2.06, 2.96, 13.39], [0.0, 7.53, 13.39], [0.0, 5.93, 15.45], [-2.06, 4.33, 15.45], [-2.06, 2.96, 17.52], [0.0, 7.53, 17.52], [0.0, 5.93, 19.58], [-2.06, 4.33, 19.58], [-2.06, 2.96, 21.65], [0.0, 7.53, 21.65], [0.0, 5.93, 23.71], [-2.06, 4.33, 23.71], [-2.07, 2.99, 25.8], [0.04, 7.48, 25.82], [0.05, 5.88, 27.93], [-2.07, 4.39, 27.88], [-2.03, 3.22, 30.03], [0.1, 7.67, 29.86], [2.25, 4.61, 50.6], [-10.43, 7.39, 48.99], [-1.44, 1.28, 49.74], [-10.87, 5.94, 49.42], [2.21, 5.64, 49.48], [0.8, 2.5, 48.94], [-8.98, 7.9, 48.82], [-0.84, 2.47, 48.89], [2.98, 5.27, 48.05], [-1.18, 2.4, 47.31], [2.61, 5.06, 46.51], [-10.49, 6.86, 46.47], [2.08, 3.54, 46.22], [-11.03, 5.34, 46.05], [1.47, 6.05, 45.97], [-8.45, 11.33, 45.64], [-9.73, 8.09, 45.65], [-0.6, 2.75, 44.8], [-9.93, 7.94, 44.06], [-0.84, 2.59, 43.21], [2.61, 4.41, 43.04], [-1.36, 1.1, 42.88], [-10.26, 8.82, 42.76], [-11.57, 5.61, 42.67], [0.55, 2.89, 42.45], [3.37, 5.63, 42.32], [-9.52, 8.21, 41.46], [3.18, 5.49, 40.73], [-9.75, 8.05, 39.87], [-0.8, 1.96, 39.71], [-10.27, 6.55, 39.54], [2.85, 6.38, 39.42], [1.53, 3.16, 39.34], [-8.37, 8.35, 39.12], [-0.04, 3.19, 38.99], [3.59, 5.76, 38.13], [-0.23, 3.04, 37.39], [3.34, 5.52, 36.55], [-9.67, 7.3, 35.92], [-9.53, 9.94, 36.25], [-10.2, 5.77, 35.98], [2.23, 6.56, 36.01], [-11.8, 5.82, 35.77], [-8.93, 8.65, 35.46], [0.36, 3.54, 34.97], [-9.04, 8.88, 33.85], [0.02, 3.43, 33.41], [3.34, 5.41, 32.87], [-0.33, 1.89, 33.13], [-9.52, 9.82, 32.6], [-10.69, 6.09, 32.52], [1.26, 3.89, 32.52], [0.16, 0.62, 32.29], [-9.06, 9.46, 31.12], [-7.38, 6.59, 50.6], [-3.55, 9.37, 48.99], [-6.94, 9.19, 49.74], [-3.99, 7.92, 49.42], [-7.42, 7.62, 49.48], [-8.84, 4.48, 48.94], [-6.23, 3.95, 48.82], [-6.35, 10.37, 48.89], [-6.65, 7.24, 48.05], [-6.68, 10.31, 47.31], [-7.02, 7.03, 46.51], [-3.61, 8.83, 46.47], [-7.56, 5.52, 46.22], [-4.14, 7.32, 46.05], [-8.16, 8.03, 45.97], [-5.7, 7.37, 45.64], [-6.97, 4.13, 45.65], [-6.11, 10.65, 44.8], [-7.18, 3.99, 44.06], [-6.34, 10.5, 43.21], [-7.02, 6.39, 43.04], [-6.87, 9.0, 42.88], [-7.5, 4.87, 42.76], [-4.69, 7.59, 42.67], [-9.09, 4.87, 42.45], [-6.27, 7.61, 42.32], [-6.76, 4.25, 41.46], [-6.46, 7.47, 40.73], [-7.0, 4.1, 39.87], [-6.3, 9.87, 39.71], [-3.39, 8.53, 39.54], [-6.78, 8.35, 39.42], [-8.1, 5.14, 39.34], [-5.61, 4.4, 39.12], [-9.68, 5.16, 38.99], [-6.04, 7.73, 38.13], [-9.87, 5.02, 37.39], [-6.31, 7.5, 36.54], [-6.94, 3.36, 36.12], [-6.84, 6.0, 36.19], [-3.33, 7.76, 36.04], [-7.38, 8.53, 35.91], [-4.92, 7.77, 35.78], [-6.18, 4.66, 35.56], [-9.62, 4.95, 34.69], [-6.2, 4.6, 33.95], [-9.71, 4.91, 33.07], [-6.24, 6.75, 32.52], [-6.11, 9.4, 32.48], [-6.65, 5.18, 32.51], [-3.98, 8.08, 33.08], [-8.26, 5.15, 32.43], [-5.32, 8.0, 32.18], [-6.01, 4.38, 31.29], [-4.63, 2.64, 50.6], [-0.8, 5.42, 48.99], [-4.19, 5.24, 49.74], [-1.23, 3.96, 49.42], [-4.67, 3.67, 49.48], [-1.96, 6.45, 48.94], [0.65, 5.92, 48.82], [-3.59, 6.42, 48.89], [-3.9, 3.29, 48.05], [-3.93, 6.36, 47.31], [-4.27, 3.08, 46.51], [-0.86, 4.88, 46.47], [-0.68, 7.5, 46.22], [-1.39, 3.37, 46.05], [-5.41, 4.08, 45.97], [-2.94, 3.42, 45.64], [-0.09, 6.11, 45.65], [-3.35, 6.7, 44.8], [-0.3, 5.96, 44.06], [-3.59, 6.54, 43.21], [-4.27, 2.43, 43.04], [-4.11, 5.05, 42.88], [-0.62, 6.85, 42.76], [-1.94, 3.64, 42.67], [-2.21, 6.85, 42.45], [-3.51, 3.66, 42.32], [0.12, 6.23, 41.46], [-3.71, 3.51, 40.73], [-0.12, 6.07, 39.87], [-3.55, 5.91, 39.71], [-0.64, 4.58, 39.54], [-4.03, 4.4, 39.42], [-1.22, 7.12, 39.34], [1.27, 6.38, 39.12], [-2.79, 7.14, 38.99], [-3.29, 3.78, 38.13], [-2.99, 7.0, 37.39], [-3.52, 3.65, 36.54], [-0.17, 5.57, 36.48], [-4.04, 2.18, 36.16], [-0.56, 4.03, 36.18], [-4.63, 4.69, 36.03], [-2.12, 3.93, 35.79], [0.67, 6.69, 35.68], [-2.61, 6.88, 34.88], [0.49, 6.55, 34.06], [-2.85, 6.95, 33.3], [-3.48, 3.0, 32.93], [-3.35, 5.6, 32.54], [0.09, 7.42, 32.78], [-1.22, 4.38, 33.02], [-1.51, 7.52, 32.61], [-2.61, 4.18, 32.22], [0.57, 6.76, 31.37]], "relaxed_positions_A": [[-8.26, 5.51, 7.64], [-6.2, 10.03, 7.0], [-6.19, 8.91, 9.2], [-8.26, 7.53, 9.25], [-8.26, 5.92, 11.34], [-6.19, 10.24, 11.32], [-6.19, 8.89, 13.39], [-8.26, 7.53, 13.39], [-8.26, 5.93, 15.45], [-6.19, 10.26, 15.45], [-6.19, 8.89, 17.52], [-8.26, 7.53, 17.52], [-8.26, 5.93, 19.58], [-6.19, 10.26, 19.58], [-6.19, 8.89, 21.65], [-8.26, 7.53, 21.65], [-8.26, 5.93, 23.71], [-6.19, 10.26, 23.71], [-6.23, 8.85, 25.69], [-8.29, 7.51, 25.74], [-8.19, 5.8, 27.71], [-6.3, 10.4, 27.59], [-6.5, 8.63, 29.16], [-8.11, 7.06, 29.92], [-4.13, 5.51, 7.64], [-6.2, 4.1, 7.0], [-6.19, 2.98, 9.2], [-4.13, 7.53, 9.25], [-4.13, 5.92, 11.34], [-6.19, 4.31, 11.32], [-6.19, 2.96, 13.39], [-4.13, 7.53, 13.39], [-4.13, 5.93, 15.45], [-6.19, 4.33, 15.45], [-6.19, 2.96, 17.52], [-4.13, 7.53, 17.52], [-4.13, 5.93, 19.58], [-6.19, 4.33, 19.58], [-6.19, 2.96, 21.65], [-4.13, 7.53, 21.65], [-4.13, 5.93, 23.71], [-6.19, 4.33, 23.71], [-2.02, 8.84, 25.75], [-4.14, 7.51, 25.85], [-4.18, 5.97, 28.03], [-6.12, 4.24, 27.79], [-6.23, 3.11, 30.01], [-4.33, 7.86, 30.0], [-8.26, 11.44, 7.64], [2.06, 4.1, 7.0], [2.07, 2.98, 9.2], [0.0, 1.6, 9.25], [-8.26, 11.85, 11.34], [2.06, 4.31, 11.32], [2.06, 2.96, 13.39], [0.0, 1.6, 13.39], [0.0, 0.0, 15.45], [2.06, 4.33, 15.45], [2.06, 2.96, 17.52], [0.0, 1.6, 17.52], [0.0, 0.0, 19.58], [2.06, 4.33, 19.58], [2.06, 2.96, 21.65], [0.0, 1.6, 21.65], [0.0, 0.0, 23.71], [2.06, 4.33, 23.71], [2.05, 2.98, 25.78], [-0.03, 1.61, 25.83], [-0.12, 0.09, 27.98], [2.08, 4.25, 27.89], [-9.99, 8.57, 29.77], [0.03, 1.65, 30.11], [-0.01, 5.51, 7.64], [-2.07, 4.1, 7.0], [-2.06, 2.98, 9.2], [0.0, 7.53, 9.25], [0.0, 5.92, 11.34], [-2.06, 4.31, 11.32], [-2.06, 2.96, 13.39], [0.0, 7.53, 13.39], [0.0, 5.93, 15.45], [-2.06, 4.33, 15.45], [-2.06, 2.96, 17.52], [0.0, 7.53, 17.52], [0.0, 5.93, 19.58], [-2.06, 4.33, 19.58], [-2.06, 2.96, 21.65], [0.0, 7.53, 21.65], [0.0, 5.93, 23.71], [-2.06, 4.33, 23.71], [-2.07, 2.99, 25.79], [0.04, 7.49, 25.81], [0.04, 5.88, 27.9], [-2.08, 4.4, 27.86], [-2.06, 3.24, 30.02], [0.09, 7.66, 29.85], [2.25, 4.62, 50.58], [-10.43, 7.4, 48.97], [-1.44, 1.29, 49.72], [-10.86, 5.94, 49.4], [2.21, 5.65, 49.46], [0.8, 2.5, 48.92], [-8.98, 7.9, 48.81], [-0.84, 2.47, 48.87], [2.99, 5.27, 48.03], [-1.17, 2.41, 47.3], [2.62, 5.06, 46.5], [-10.49, 6.86, 46.46], [2.08, 3.55, 46.2], [-11.02, 5.35, 46.03], [1.48, 6.06, 45.95], [-8.45, 11.33, 45.63], [-9.72, 8.09, 45.64], [-0.6, 2.75, 44.78], [-9.93, 7.94, 44.04], [-0.84, 2.59, 43.19], [2.61, 4.41, 43.02], [-1.36, 1.1, 42.86], [-10.25, 8.83, 42.74], [-11.57, 5.62, 42.66], [0.55, 2.9, 42.43], [3.37, 5.64, 42.31], [-9.51, 8.21, 41.45], [3.18, 5.49, 40.71], [-9.75, 8.05, 39.85], [-0.8, 1.97, 39.69], [-10.27, 6.56, 39.52], [2.85, 6.38, 39.4], [1.54, 3.17, 39.32], [-8.36, 8.36, 39.1], [-0.04, 3.19, 38.97], [3.59, 5.76, 38.11], [-0.23, 3.05, 37.37], [3.34, 5.53, 36.53], [-9.67, 7.3, 35.92], [-9.53, 9.94, 36.24], [-10.2, 5.77, 35.96], [2.23, 6.57, 36.01], [-11.8, 5.83, 35.76], [-8.93, 8.66, 35.45], [0.38, 3.57, 34.95], [-9.04, 8.88, 33.84], [0.03, 3.44, 33.4], [3.35, 5.4, 32.87], [-0.32, 1.89, 33.16], [-9.51, 9.82, 32.58], [-10.68, 6.1, 32.51], [1.27, 3.88, 32.5], [0.16, 0.63, 32.28], [-9.05, 9.47, 31.1], [-7.38, 6.59, 50.58], [-3.55, 9.37, 48.97], [-6.94, 9.19, 49.72], [-3.98, 7.92, 49.4], [-7.42, 7.62, 49.46], [-8.84, 4.48, 48.92], [-6.23, 3.95, 48.81], [-6.34, 10.37, 48.87], [-6.65, 7.25, 48.03], [-6.68, 10.31, 47.3], [-7.02, 7.04, 46.5], [-3.6, 8.84, 46.46], [-7.55, 5.52, 46.2], [-4.14, 7.32, 46.03], [-8.16, 8.03, 45.95], [-5.69, 7.38, 45.63], [-6.97, 4.14, 45.64], [-6.1, 10.66, 44.78], [-7.18, 3.99, 44.04], [-6.34, 10.5, 43.19], [-7.02, 6.39, 43.02], [-6.86, 9.0, 42.86], [-7.5, 4.87, 42.74], [-4.69, 7.59, 42.66], [-9.08, 4.87, 42.43], [-6.26, 7.61, 42.31], [-6.76, 4.26, 41.45], [-6.46, 7.47, 40.71], [-7.0, 4.1, 39.85], [-6.3, 9.87, 39.69], [-3.39, 8.53, 39.52], [-6.78, 8.36, 39.4], [-8.1, 5.14, 39.32], [-5.61, 4.4, 39.1], [-9.67, 5.17, 38.97], [-6.04, 7.74, 38.11], [-9.86, 5.02, 37.37], [-6.31, 7.51, 36.52], [-6.94, 3.37, 36.12], [-6.84, 6.01, 36.18], [-3.32, 7.77, 36.02], [-7.38, 8.54, 35.9], [-4.91, 7.77, 35.76], [-6.17, 4.67, 35.56], [-9.61, 4.95, 34.68], [-6.2, 4.6, 33.95], [-9.7, 4.92, 33.06], [-6.24, 6.77, 32.54], [-6.11, 9.41, 32.46], [-6.64, 5.19, 32.51], [-3.98, 8.09, 33.08], [-8.25, 5.15, 32.43], [-5.31, 8.01, 32.17], [-5.98, 4.4, 31.28], [-4.63, 2.64, 50.58], [-0.79, 5.42, 48.97], [-4.19, 5.24, 49.72], [-1.23, 3.97, 49.4], [-4.67, 3.67, 49.46], [-1.95, 6.46, 48.92], [0.65, 5.93, 48.81], [-3.59, 6.42, 48.87], [-3.89, 3.29, 48.03], [-3.93, 6.36, 47.3], [-4.27, 3.08, 46.5], [-0.85, 4.88, 46.46], [-0.67, 7.5, 46.2], [-1.39, 3.37, 46.03], [-5.4, 4.08, 45.95], [-2.94, 3.43, 45.63], [-0.09, 6.11, 45.64], [-3.35, 6.7, 44.78], [-0.29, 5.97, 44.04], [-3.59, 6.55, 43.19], [-4.27, 2.44, 43.02], [-4.11, 5.05, 42.86], [-0.62, 6.85, 42.74], [-1.94, 3.64, 42.66], [-2.2, 6.85, 42.43], [-3.51, 3.66, 42.31], [0.12, 6.23, 41.45], [-3.7, 3.52, 40.71], [-0.12, 6.07, 39.85], [-3.55, 5.92, 39.69], [-0.64, 4.58, 39.52], [-4.03, 4.4, 39.4], [-1.22, 7.12, 39.32], [1.27, 6.38, 39.1], [-2.79, 7.14, 38.97], [-3.29, 3.79, 38.11], [-2.98, 7.0, 37.37], [-3.51, 3.66, 36.52], [-0.18, 5.57, 36.49], [-4.04, 2.18, 36.15], [-0.56, 4.04, 36.16], [-4.63, 4.7, 36.02], [-2.12, 3.93, 35.77], [0.66, 6.69, 35.67], [-2.6, 6.89, 34.87], [0.48, 6.54, 34.06], [-2.84, 6.96, 33.28], [-3.47, 3.0, 32.95], [-3.35, 5.6, 32.54], [0.09, 7.42, 32.77], [-1.21, 4.37, 33.01], [-1.51, 7.52, 32.59], [-2.61, 4.17, 32.22], [0.6, 6.76, 31.37]], "largest_force_eV_per_A": 0.06}, "notes_on_the_results": {"warnings": ["Alone, the slab of SiO₂ has states deep in its gap, as a face that isn't fully reconstructed does. Its bare levels, the dipole and the work may therefore be far from a real surface's, and so may the line-up where the crystals hardly bond.", "Alone, the slab of SiO₂ has rearranged, moving an atom of O by 1.9 Å. Its bare levels are that slab's, and the work is measured against it.", "The joined cell is the search's own, and wasn't started again from the lower bare film, so it may not be the lowest. A lower one would have a higher work, and could have another line-up and dipole.", "The comparison with measurements had each search's own bare slabs and joined cell, so it doesn't test a work that is found this way."]}, "run_times": ["structure search with the learned potential PET-MAD and D3 (258 atoms): 1,300 s on 16 vCPUs (AMD EPYC).", "r²SCAN+rVV10 potentials and edges of a bulk crystal in our DFT code, 2 runs (4 to 9 atoms): 6 to 8 s each on 16 vCPUs (AMD EPYC).", "HSE06 band edges of a bulk crystal in our DFT code, 2 runs (4 to 9 atoms): 7 to 16 s each on 16 vCPUs (AMD EPYC).", "r²SCAN+rVV10 relaxation of a slab in our DFT code, 5 runs (96 to 258 atoms): 132 to 806 s each on 16 vCPUs (AMD EPYC).", "r²SCAN+rVV10 single point of a slab in our DFT code, 5 runs (96 to 258 atoms): 63 to 511 s each on 16 vCPUs (AMD EPYC).", "r²SCAN+rVV10 relaxation of the film that starts from the table's slab in our DFT code (162 atoms): 141 s on 16 vCPUs (Intel Xeon).", "r²SCAN+rVV10 single point of the film that starts from the table's slab in our DFT code (162 atoms): 261 s on 16 vCPUs (Intel Xeon).", "HSE06 band edges of InGaAs₂, at listed points and over the zone, in our DFT code (4 atoms): 11 s on 16 vCPUs (Intel Xeon).", "HSE06 band edges of SiO₂, at listed points and over the zone, in our DFT code (9 atoms): 8 s on 16 vCPUs (AMD EPYC)."]}